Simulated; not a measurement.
{"property": "how strain changes a point defect's energies", "host": "β-Si3N4", "formula": "Si3N4", "defect": "B on a site of Si paired with Mg on a site of Si", "symbol": "B_Si–Mg_Si", "method": "Plane-wave PAW DFT, in a supercell of 168 sites with one k-point away from Γ, Gaussian smearing of 0.01 eV and no symmetry, at 0 K and without vibrations, dispersion or spin–orbit coupling. Each charge starts from its own lowest site, structure and spin, which a search of many sites, rebonded shapes and random moves had found in r²SCAN and HSE06, without strain and with an older build. HSE06 relaxed the atoms to 0.005 eV/Å without strain, and to 0.01 at each strain of the series. DD-r²SCAN and r²SCAN each moved the atoms again, without strain. Each method has its own lattice and elastic constants, and its cutoff's middle is 510 eV in HSE06, 570 eV in DD-r²SCAN and 570 eV in r²SCAN. DD-r²SCAN is a dielectric-dependent global hybrid on r²SCAN, whose 24.8% of exact exchange is the inverse of r²SCAN's optical permittivity. Each relaxed cell was searched for lower electronic states, with an open shell's net spin held. A strained one starts from the unstrained structure and magnetic order, so another form may come lower under strain. Dipoles come from the stress less the perfect supercell's, averaged over the defect's own symmetry. Charged formation energies have Kumagai and Oba's correction, with r²SCAN's static permittivity and its slope in the strain. Their dipoles take the band edge's own slope, in place of the program's estimated offset.", "known_error": "Against measurements, and as a share of their mean size, HSE06 missed the volumes of 12 dopants in Si, Ge, GaAs and diamond by 20% on average, the pressure shifts of 16 levels in Si, Ge, GaAs and InP by 19%, and the traceless dipoles of 6 defects in Si and diamond by 26%, with every clear sign right. Most of those levels' shifts are largely the band's own. No other host was checked, and so no oxide or nitride.", "definitions": "Strain and stress are positive in tension. The conventional cell's a lies along x and its b in the plane of x and y, and tensors are listed as xx, yy, zz, yz, xz and xy. The elastic dipole is minus the formation energy's slope in the strain, with the atoms' chemical potentials fixed. The relaxation volume is that energy's slope in the pressure, where 1 Å³ is 6.24 meV/GPa. It's the crystal's change of volume at a fixed number of sites. An atom's listed neighbours are only its nearest, and may leave out bonds that are over about a tenth longer. A charged defect's values depend on where its electrons go, and have the Fermi level tied to the valence band's top unless they name the conduction band. Where a strain splits either edge, dipoles and slopes take its mean, while the series takes the highest valence state and the lowest conduction one. Under biaxial strain the crystal is a film on the named plane with a free face, and under uniaxial stress a bar along the named direction with free sides, both by linear elasticity. Slopes are for the printed orientation under each equivalent plane or direction. The series takes at each sign the one that lowers the energy most, as if the defect could turn. Each charge is oriented and turned by itself, so the difference of two charges' printed slopes needn't be a level's. The values hold only for the printed form and its copies under the host's symmetry. Any form on an unlike site or along an unlike bond wasn't strained, though it can lie close in energy and have slopes of the other sign.", "notes": ["At the charge -3: In the search this pair lay above its separated parts at every Fermi level, so it isn't bound, and would last only while they can't move.", "By the search it can also take the charge +1, at which it wasn't strained.", "All the methods share a supercell and k-point that needn't have the host's symmetry. Where an unpaired electron has nearly equal orbitals to choose from, that can pick one or turn the dipole.", "At a biaxial strain of +2% in HSE06, the charge -3 may have changed its form, as an atom moved 0.42 Å and its energy is 44 meV higher than the stresses account for."], "host_crystal": {"space_group": "P6_3/m", "a_b_c_Å": {"HSE06": [7.598, 7.598, 2.903], "DD-r²SCAN": [7.566, 7.566, 2.892], "r²SCAN": [7.605, 7.605, 2.906]}, "volume_per_atom_Å3": {"HSE06": 10.36, "DD-r²SCAN": 10.24, "r²SCAN": 10.4}, "bulk_modulus_GPa": {"HSE06": 257, "DD-r²SCAN": 269, "r²SCAN": 254}, "elastic_constants_in_HSE06_GPa": {"C11": 439, "C12": 199, "C13": 116, "C33": 571, "C44": 109, "C66": 120}, "band_gap_eV": {"HSE06": 5.78, "DD-r²SCAN": 7.01, "r²SCAN": 4.99}, "gap_under_pressure_meV_per_GPa": {"HSE06": 13.8, "DD-r²SCAN": 14.1, "r²SCAN": 14.4}, "dipole_to_add_per_unit_charge_for_the_conduction_band_in_HSE06_eV": [-4.3, -4.3, 21.1, 0.0, 0.0, 0.0]}, "states": [{"charge": 0, "net_spin_μB": 1, "structure_in_HSE06": {"point_group_within_0.04_Å": "1", "in_words": "One B has 3 N at 1.48 to 1.50 Å, and lies 0.68 Å from a site of Si, which in the perfect crystal has 4 neighbours at a mean 1.73 Å. One Mg has 4 N at 1.90 to 2.06 Å, and lies on a site of Si, which in the perfect crystal has 4 neighbours at a mean 1.73 Å. One N lies between the sites, with 1 N at 1.44 Å, 1 Si at 1.85 Å and 1 Mg at 2.06 Å. A site of N, which in the perfect crystal has 3 neighbours at a mean 1.73 Å, is empty, with 1 Mg at 1.75 Å, 1 Si at 1.91 Å and 1 B at 2.40 Å from its middle. The host's other largest moves are N by 0.55 Å. The largest moments, in μB, are 0.64 on N.", "nearest_atoms_Å": ["B -1.90 0.91 0.24", "Mg 1.70 0.22 0.26", "N 0.12 -0.68 -0.71", "N 0.03 -0.56 -2.14", "N -2.69 -0.33 0.22", "N -1.51 1.52 1.53", "N -1.55 1.55 -1.07", "Si -0.14 -2.34 0.06", "N 1.45 2.10 0.23", "N 2.58 -0.35 1.86", "N 2.63 -0.31 -1.37"]}, "Bader_charges_and_volumes_in_HSE06": "B +2.28 e and 2.1 Å³; Mg +1.70 e and 4.9 Å³; N -0.93 e and 12.4 Å³; the perfect host's N -2.39 e and 15.7 Å³; the perfect host's Si +3.19 e and 3.2 Å³", "elastic_dipole_eV": {"HSE06": [16.3, 12.6, -7.8, 7.5, 1.0, -4.6], "DD-r²SCAN": [16.8, 13.0, -8.3, 7.8, 1.0, -4.7], "r²SCAN": [16.1, 13.0, -7.9, 7.4, 1.1, -4.5]}, "relaxation_volume_Å3": {"HSE06": 4.7, "DD-r²SCAN": 4.6, "r²SCAN": 4.8}, "slopes_of_the_formation_energy": {"meV_per_%_of_biaxial_strain": {"(0 0 1)": {"HSE06": -321, "DD-r²SCAN": -331, "r²SCAN": -322}}, "meV_per_%_of_strain_under_uniaxial_stress": {"[1 0 0]": {"HSE06": -119, "DD-r²SCAN": -123, "r²SCAN": -115}, "[1 1 0]": {"HSE06": -23, "DD-r²SCAN": -24, "r²SCAN": -26}, "[0 1 0]": {"HSE06": -136, "DD-r²SCAN": -140, "r²SCAN": -138}}}}, {"charge": -2, "net_spin_μB": 1, "structure_in_HSE06": {"point_group_within_0.04_Å": "m", "in_words": "One Mg has 4 N at 1.93 to 2.00 Å, and lies on a site of Si, which in the perfect crystal has 4 neighbours at a mean 1.73 Å. One B has 4 N at 1.56 to 1.63 Å, and lies on a site of Si, which in the perfect crystal has 4 neighbours at a mean 1.73 Å. The host's other largest moves are N by 0.33 Å. The largest moments, in μB, are 0.68 on N.", "nearest_atoms_Å": ["Mg 0.55 -1.39 0.00", "B -0.55 1.39 0.00", "N 0.79 0.59 0.00", "N -0.56 2.24 -1.35", "N -0.56 2.23 1.36", "N -1.80 0.36 0.00", "N -0.26 -1.98 -1.66", "N -0.26 -1.98 1.65", "N 2.36 -2.16 0.00"]}, "Bader_charges_and_volumes_in_HSE06": "Mg +1.70 e and 4.7 Å³; B +2.26 e and 1.7 Å³", "elastic_dipole_eV": {"HSE06": [4.6, 4.9, 5.3, 0.0, 0.0, 3.8], "DD-r²SCAN": [4.9, 5.2, 5.8, 0.0, 0.0, 4.0], "r²SCAN": [4.9, 5.4, 5.1, 0.0, 0.0, 4.0]}, "relaxation_volume_Å3": {"HSE06": 3.1, "DD-r²SCAN": 3.2, "r²SCAN": 3.2}, "relaxation_volume_with_the_Fermi_level_at_the_conduction_band_Å3": {"HSE06": -1.4, "DD-r²SCAN": -1.4, "r²SCAN": -1.4}, "slopes_of_the_formation_energy": {"meV_per_%_of_biaxial_strain": {"(0 0 1)": {"HSE06": -73, "DD-r²SCAN": -78, "r²SCAN": -82}}, "meV_per_%_of_strain_under_uniaxial_stress": {"[1 0 0]": {"HSE06": -18, "DD-r²SCAN": -21, "r²SCAN": -20}, "[1 1 0]": {"HSE06": -70, "DD-r²SCAN": -72, "r²SCAN": -74}, "[0 1 0]": {"HSE06": 25, "DD-r²SCAN": 26, "r²SCAN": 23}}}}, {"charge": -3, "net_spin_μB": 0, "structure_in_HSE06": {"point_group_within_0.1_Å": "m", "in_words": "One Mg has 4 N at 1.93 to 2.00 Å, and lies 0.18 Å from a site of Si, which in the perfect crystal has 4 neighbours at a mean 1.73 Å. One B has 1 N at 1.47 Å and 3 N at 1.63 to 1.70 Å, and lies on a site of Si, which in the perfect crystal has 4 neighbours at a mean 1.73 Å. The host's other largest moves are N by 0.34 Å.", "nearest_atoms_Å": ["Mg 0.50 -1.34 0.00", "B -0.49 1.34 0.00", "N 0.76 0.58 0.00", "N -0.62 2.22 -1.37", "N -0.62 2.22 1.37", "N -1.84 0.31 0.00", "N -0.29 -2.01 -1.66", "N -0.29 -2.01 1.65", "N 2.30 -2.19 0.00"]}, "Bader_charges_and_volumes_in_HSE06": "Mg +1.70 e and 4.7 Å³; B +2.26 e and 1.7 Å³", "elastic_dipole_eV": {"HSE06": [3.9, 5.9, 9.5, 0.0, 0.0, 3.5], "DD-r²SCAN": [4.2, 6.2, 10.1, 0.0, 0.0, 3.8], "r²SCAN": [4.4, 6.4, 9.7, 0.0, 0.0, 3.7]}, "relaxation_volume_Å3": {"HSE06": 3.9, "DD-r²SCAN": 4.0, "r²SCAN": 4.2}, "relaxation_volume_with_the_Fermi_level_at_the_conduction_band_Å3": {"HSE06": -2.7, "DD-r²SCAN": -2.8, "r²SCAN": -2.7}, "slopes_of_the_formation_energy": {"meV_per_%_of_biaxial_strain": {"(0 0 1)": {"HSE06": -59, "DD-r²SCAN": -64, "r²SCAN": -70}}, "meV_per_%_of_strain_under_uniaxial_stress": {"[1 0 0]": {"HSE06": -3, "DD-r²SCAN": -4, "r²SCAN": -6}, "[1 1 0]": {"HSE06": -67, "DD-r²SCAN": -72, "r²SCAN": -72}, "[0 1 0]": {"HSE06": 20, "DD-r²SCAN": 21, "r²SCAN": 18}}}}], "levels": [{"transition": "(0/-2)", "notes": ["These charges' lowest forms are different centres, on unlike sites, along unlike axes or with their parts exchanged. So this level and its shifts hold only if the defect can move from one to the other."], "above_the_valence_band_eV": {"HSE06": 1.07, "DD-r²SCAN": 1.5, "r²SCAN": 0.38}, "growth_of_its_distance_from_the_valence_band_meV_per_GPa": {"HSE06": -5, "DD-r²SCAN": -5, "r²SCAN": -5}, "growth_of_its_distance_from_the_conduction_band_meV_per_GPa": {"HSE06": 19, "DD-r²SCAN": 19, "r²SCAN": 19}}, {"transition": "(-2/-3)", "above_the_valence_band_eV": {"HSE06": 2.64, "DD-r²SCAN": 3.29, "r²SCAN": 2.06}, "growth_of_its_distance_from_the_valence_band_meV_per_GPa": {"HSE06": 5, "DD-r²SCAN": 5, "r²SCAN": 6}, "growth_of_its_distance_from_the_conduction_band_meV_per_GPa": {"HSE06": 8, "DD-r²SCAN": 9, "r²SCAN": 8}}], "agreement_of_the_methods": "Each of the defect's volumes and slopes has 3 methods. Of the 20 that aren't close to zero, they agree on every sign, and their range is a median 7% of the largest size. They agree on the order of the charges' volumes.", "series_in_HSE06": {"hydrostatic_pressure": {"volume_change_%": [-1.5, 0.0, 1.5], "pressure_GPa": [3.96, 0.0, -3.74], "band_gap_eV": [5.837, 5.784, 5.731], "charge_0": {"change_in_formation_energy_meV": [104, 0, -123], "mean_distance_from_B_to_its_3_nearest_N_Å": [1.478, 1.485, 1.491], "mean_distance_from_Mg_to_its_4_nearest_N_Å": [1.945, 1.957, 1.969]}, "charge_-2": {"change_in_formation_energy_meV": [70, 0, -80], "mean_distance_from_Mg_to_its_4_nearest_N_Å": [1.945, 1.958, 1.97], "mean_distance_from_B_to_its_4_nearest_N_Å": [1.585, 1.595, 1.605]}, "charge_-3": {"change_in_formation_energy_meV": [91, 0, -103], "mean_distance_from_Mg_to_its_4_nearest_N_Å": [1.946, 1.959, 1.972], "mean_distance_from_B_to_its_3_nearest_N_Å": [1.571, 1.579, 1.587]}, "(0/-2)_between_different_centres_above_the_valence_band_eV": [1.05, 1.067, 1.088], "(-2/-3)_above_the_valence_band_eV": [2.657, 2.637, 2.613]}, "biaxial_strain_on_(0 0 1)": {"strain_%": [-2.0, -1.0, 0.0, 1.0, 2.0], "stress_GPa": [-12.24, -6.02, 0.0, 5.8, 11.34], "volume_change_per_unit_strain": 1.59, "band_gap_eV": [5.433, 5.61, 5.784, 5.918, 5.763], "rise_of_the_valence_top_beyond_its_mean_slope_meV": [2, 1, 0, 1, 4], "charge_0": {"change_in_formation_energy_meV": [518, 291, 0, -351, -759], "mean_distance_from_B_to_its_3_nearest_N_Å": [1.476, 1.48, 1.485, 1.489, 1.493], "mean_distance_from_Mg_to_its_4_nearest_N_Å": [1.937, 1.946, 1.957, 1.968, 1.98]}, "charge_-2": {"change_in_formation_energy_meV": [78, 56, 0, -91, -220], "mean_distance_from_Mg_to_its_4_nearest_N_Å": [1.934, 1.945, 1.958, 1.97, 1.984], "mean_distance_from_B_to_its_4_nearest_N_Å": [1.576, 1.585, 1.595, 1.606, 1.617]}, "charge_-3": {"change_in_formation_energy_meV": [55, 45, 0, -82, -242], "mean_distance_from_Mg_to_its_4_nearest_N_Å": [1.934, 1.946, 1.959, 1.974, 2.006], "mean_distance_from_B_to_its_3_nearest_N_Å": [1.575, 1.578, 1.579, 1.576, 1.506]}, "(0/-2)_between_different_centres_above_the_valence_band_eV": [0.847, 0.95, 1.067, 1.197, 1.336], "(-2/-3)_above_the_valence_band_eV": [2.614, 2.625, 2.637, 2.645, 2.615]}, "uniaxial_stress_along_[1 0 0]_unless_another_is_named": {"strain_%": [-1.0, 0.0, 1.0], "stress_GPa": [-3.38, 0.0, 3.43], "volume_change_per_unit_strain": 0.46, "band_gap_eV": [5.732, 5.784, 5.831], "charge_0": {"direction": ["[1 1 0]", null, "[0 1 0]"], "change_in_formation_energy_meV": [16, 0, -148], "mean_distance_from_B_to_its_3_nearest_N_Å": [1.481, 1.485, 1.485], "mean_distance_from_Mg_to_its_4_nearest_N_Å": [1.954, 1.957, 1.96]}, "charge_-2": {"direction": ["[0 1 0]", null, "[1 1 0]"], "change_in_formation_energy_meV": [-35, 0, -78], "mean_distance_from_Mg_to_its_4_nearest_N_Å": [1.956, 1.958, 1.964], "mean_distance_from_B_to_its_4_nearest_N_Å": [1.593, 1.595, 1.599]}, "charge_-3": {"direction": ["[0 1 0]", null, "[1 1 0]"], "change_in_formation_energy_meV": [-30, 0, -78], "mean_distance_from_Mg_to_its_4_nearest_N_Å": [1.957, 1.959, 1.966], "mean_distance_from_B_to_its_3_nearest_N_Å": [1.575, 1.579, 1.577]}, "(0/-2)_between_different_centres_above_the_valence_band_eV": [1.042, 1.067, 1.102], "(-2/-3)_above_the_valence_band_eV": [2.642, 2.637, 2.636]}}, "run_times": ["HSE06 relaxation and search for lower states of the perfect supercell, in the DFT code (168 atoms): 25 s on one H200.", "HSE06 relaxation and search for lower states, in the DFT code, 3 runs (168 atoms): 29 to 37 s each on one H100.", "HSE06 relaxations and searches for lower states under strain of the perfect supercell, in the DFT code, 3 runs (168 atoms): 36 to 72 s each on one H200.", "HSE06 relaxations and searches for lower states under strain of the perfect supercell, in the DFT code (168 atoms): 38 s on one H100.", "HSE06 relaxations and searches for lower states under strain, in the DFT code, 3 runs (168 atoms): 150 to 192 s each on one H100.", "DD-r²SCAN relaxation and search for lower states of the perfect supercell, in the DFT code (168 atoms): 33 s on one H100.", "DD-r²SCAN relaxation and search for lower states, in the DFT code, 3 runs (168 atoms): 33 to 38 s each on one H100.", "r²SCAN relaxation and search for lower states of the perfect supercell, in the DFT code (168 atoms): 95 s on 8 vCPUs (AMD EPYC).", "r²SCAN relaxation and search for lower states, in the DFT code, 3 runs (168 atoms): 130 to 352 s each on 8 vCPUs (AMD EPYC 9755, Intel Xeon)."]}